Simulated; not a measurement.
{"material": "I4/mmm TiAl₃(101) on P2₁/m V₂O₅(001)", "family": "metals on semiconductors and insulators", "design": {"substrate": "V2O5", "film": "TiAl3", "fit": 1}, "method": "One abrupt interface between two stoichiometric slabs in vacuum, at 0 K, with the film strained to the substrate. Each crystal was relaxed beforehand in r²SCAN+rVV10 in VASP. The learned potential PET-MAD ranked its faces and endings, and with D3 chose the arrangement, and but for a ferromagnet set the film's thinning and inner displacements and each slab's far face, which DFT holds as they are. r²SCAN+rVV10 in our DFT code (PAW, 480 eV, dipole correction) relaxed up to 6 Å on each side of the interface, and the same atoms of each slab alone, for up to three pairs of endings. The values are those of the pair with the highest work of separation less what its two cuts cost in the potential. Band edges are those of the unstrained bulk crystals in HSE06, plus any spin–orbit shift from r²SCAN in VASP, lined up by the atoms' potentials in each slab's middle, and followed to the interface along any field there.", "check_against_measurements": {"summary": "The barriers were compared with published measurements on 249 pairs, whatever face was measured and with a pair's two barriers related by its measured gap, and were 0.45 eV off for electrons and 0.53 for holes (root mean square), with the largest misses on wide gaps. Their differences between two substrates under one metal beat predicting none, though for electrons only narrowly without the gaps of over 5 eV, but those between two metals on one substrate didn't: they were 0.44 eV off against 0.38, though 70% of those measured at 0.2 eV or more had the right sign. The works were compared with those of 62 pairs, mostly from liquid drops on ceramics or glass and then raised by 28% (the median by which the solid metals' calculated surface energies exceed their liquids' measured surface tensions), and were 0.76 J/m² too high on average, most of all on nitrides, SiC and diamond, and their differences were worse than predicting none (1.04 against 0.54 J/m²). The dipole is unchecked. Where two metals' barriers were calculated to differ by 0.65 eV or more, the measured difference was typically a third of that, so a ranking of metals is the calculation's, and may not hold in real contacts. The 25 electron barriers that were calculated at 0.6 eV or less, with 1.5 eV or more for holes, were 0.5 eV too low on average. About a fifth of the library was added after this comparison: most of its magnets, ordered alloys and semimetals, every crystal of over 24 atoms, and those with Pr, Nd or a noble gas. Eleven electron barriers with those metals, seven of them Cr's, were then 0.77 eV off, or 0.43 without Cr on BN, which was 2.2 eV too low. Three more were stopped unfinished.", "properties": {"electron barrier": {"bar": "missed, with an error in a change of substrate of 0.63 eV, against a bar of 0.40 and 1.31 for predicting no change", "least_change_taken_as_resolved": "0.65 eV"}, "hole barrier": {"bar": "missed, with an error in a change of substrate of 0.80 eV, against a bar of 0.40 and 1.71 for predicting no change", "least_change_taken_as_resolved": "0.8 eV"}}, "failed": {"a barrier's change between two metals on one substrate": "an error of 0.44 eV, against a bar of 0.40 and 0.38 for predicting no change", "work of separation": "an error in a change of 1.04 J/m², against a bar of 0.45 and 0.54 for predicting no change"}}, "warnings": ["Nothing tests whether the two crystals would react, or whether this interface could be grown. Other faces, endings or oxygen contents can give very different values."], "caution": "Some of these results are doubtful; see the notes after them.", "substrate": {"formula": "V2O5", "space_group": "P2_1/m", "lattice_lengths_A": [6.248, 3.549, 6.996], "face": "(001)", "cells_in_the_ending": 1, "outer_planes_before_relaxing": "O, VO at 1.5 Å, O₂ at 2.2 Å, V at 2.8 Å", "hse06_gap_eV": 2.83, "spin_orbit_coupling_included": false, "bare_ionisation_energy_eV": 9.77, "bare_electron_affinity_eV": 6.94}, "film": {"formula": "TiAl3", "space_group": "I4/mmm", "lattice_lengths_A": [3.816, 3.816, 8.548], "face": "(101)", "cells_in_the_ending": 1, "outer_planes_before_relaxing": "Al, Ti at 0.9 Å, Al at 1.7 Å, Al at 2.6 Å", "bare_work_function_eV": 4.47}, "fit": "5 cells of TiAl₃(101) on 4 of V₂O₅(001), with [13-1] along [1-10], in 88.7 Å² and 248 atoms; the film is strained by +2.3% and −2.9% in the plane and +0.6% along its normal", "values": {"electron_barrier_eV": 0.27, "hole_barrier_eV": 2.56, "work_of_separation_J_per_m2": 3.54, "shortest_distance_across_A": 1.72, "interface_dipole_eV": -2.74}, "standard_errors": {"electron_barrier_eV": 0.2, "hole_barrier_eV": 0.2}, "definitions": {"electron_barrier_eV": "The substrate's conduction edge less the Fermi level.", "hole_barrier_eV": "The Fermi level less the substrate's valence edge.", "work_of_separation_J_per_m2": "The energy to part the interface into two relaxed slabs, with the film still strained.", "shortest_distance_across_A": "The shortest distance between an atom of the substrate and one of the film.", "interface_dipole_eV": "How far joining raises the film's levels against the substrate's, from where a common vacuum level puts them.", "standard_errors": "Rough allowances for tied endings, a field in a slab or charge in r²SCAN's bands. They aren't statistical, and leave out the method's own error."}, "search": ["the learned potential PET-MAD, with D3's dispersion, relaxed 32 placings of 2 pairs of endings, and has a work of separation of 3.50 J/m² for this one", "V₂O₅ ends, before relaxing and in one cell of its face, in O, VO at 1.5 Å, O₂ at 2.2 Å, V at 2.8 Å", "TiAl₃ ends, before relaxing and in one cell of its face, in Al, Ti at 0.9 Å, Al at 1.7 Å, Al at 2.6 Å"], "other_endings": ["in the same DFT with TiAl₃ ending in Al, Al at 0.9 Å, Ti at 1.7 Å, Al at 2.6 Å, which ranks 0.59 J/m² behind: electron barrier 0.27 eV, hole barrier 2.56 eV, dipole −3.19 eV and work of separation 2.95 J/m²"], "bonding": "shortest distance across 1.72 Å (Al–O, the film's atom first); contacts within 1.17 times their covalent radii and 0.7 Å of both atoms' shortest: Al–O 14.7 per nm² at 1.72–2.00 Å, Ti–O 10.1 per nm² at 1.89–2.29 Å, Al–V 1.1 per nm² at 2.52 Å", "structure": {"cell_A": [[3.549, 6.248, 0.0], [-10.647, 6.248, 0.0], [0.0, 0.0, 48.0]], "symbols": "O O V O O V O O V O O V O O O O V O O V O O V O O V O O O O V O O V O O V O O V O O O O V O O V O O V O O V O O O O V O O V O O V O O V O O O O V O O V O O V O O V O O O O V O O V O O V O O V O O O O V O O V O O V O O V O O O O V O O V O O V O O V O O O O V O O V O O V O O V O O O O V O O V O O V O O V O O O O V O O V O O V O O V O O Al Al Ti Al Al Al Ti Al Al Al Ti Al Al Al Ti Al Al Al Ti Al Al Al Ti Al Al Al Ti Al Al Al Ti Al Al Al Ti Al Al Al Ti Al Al Al Ti Al Al Al Ti Al Al Al Ti Al Al Al Ti Al Al Al Ti Al Al Al Ti Al Al Al Ti Al Al Al Ti Al Al Al Ti Al Al Al Ti Al", "substrate_atoms": 168, "positions_from_the_learned_potential_A": [[-4.43, 8.13, 6.79], [-7.99, 5.88, 8.17], [-4.43, 7.73, 8.29], [-6.21, 7.76, 8.9], [-4.44, 9.63, 9.03], [-7.99, 4.91, 9.59], [-6.21, 11.46, 10.05], [-4.44, 7.07, 10.53], [-6.21, 7.38, 10.98], [-6.21, 8.91, 11.51], [-4.44, 10.78, 11.68], [-6.21, 10.82, 12.28], [-6.21, 6.4, 12.41], [-4.44, 8.2, 13.78], [-6.21, 10.4, 13.79], [-7.99, 5.95, 15.16], [-4.44, 7.8, 15.31], [-6.21, 7.81, 15.91], [-4.44, 9.67, 16.06], [-7.99, 4.97, 16.59], [-6.21, 11.54, 17.06], [-4.44, 7.1, 17.51], [-6.21, 7.41, 17.98], [-6.21, 8.96, 18.51], [-4.44, 10.83, 18.66], [-6.21, 10.83, 19.26], [-6.21, 6.44, 19.41], [-4.44, 8.24, 20.78], [-6.21, 10.43, 20.79], [-8.04, 5.96, 22.2], [-4.44, 7.85, 22.29], [-6.28, 7.71, 22.96], [-4.49, 9.62, 23.05], [-8.01, 4.95, 23.51], [-6.17, 11.38, 24.28], [-4.45, 6.96, 24.64], [-6.25, 7.34, 24.85], [-6.01, 8.91, 25.31], [-4.4, 10.41, 27.25], [-6.09, 10.59, 26.08], [-6.27, 6.41, 26.53], [-6.79, 9.45, 27.72], [-0.88, 8.13, 6.79], [-4.44, 5.88, 8.17], [-0.89, 7.73, 8.29], [-2.66, 7.76, 8.9], [-4.44, 3.38, 9.03], [-4.44, 4.91, 9.59], [-6.21, 5.21, 10.05], [-0.89, 7.07, 10.53], [-2.67, 7.38, 10.98], [-2.66, 8.91, 11.51], [-4.44, 4.53, 11.68], [-6.21, 4.57, 12.28], [-2.66, 6.4, 12.41], [-0.89, 8.2, 13.78], [-6.21, 4.15, 13.79], [-4.44, 5.95, 15.16], [-0.89, 7.8, 15.31], [-2.66, 7.81, 15.91], [-4.44, 3.43, 16.06], [-4.44, 4.97, 16.59], [-6.21, 5.29, 17.06], [-0.89, 7.1, 17.51], [-2.66, 7.41, 17.98], [-2.66, 8.96, 18.51], [-4.44, 4.58, 18.66], [-6.21, 4.58, 19.26], [-2.66, 6.44, 19.41], [-0.89, 8.24, 20.78], [-6.21, 4.18, 20.79], [-4.43, 5.97, 22.3], [-0.87, 8.0, 22.31], [-2.64, 7.83, 22.96], [-4.37, 3.47, 23.11], [-4.41, 5.02, 23.7], [-6.32, 5.15, 24.25], [-0.85, 7.39, 24.81], [-2.68, 7.4, 24.93], [-2.81, 8.97, 25.62], [-4.37, 4.54, 25.69], [-6.2, 4.44, 26.12], [-2.65, 6.46, 26.64], [-5.45, 4.52, 27.98], [-7.98, 8.13, 6.79], [2.66, 5.88, 8.17], [-7.98, 7.73, 8.29], [-9.76, 7.76, 8.9], [-7.99, 9.63, 9.03], [2.66, 4.91, 9.59], [0.88, 5.21, 10.05], [-7.99, 7.07, 10.53], [-9.76, 7.38, 10.98], [0.89, 2.66, 11.51], [-7.99, 10.78, 11.68], [0.88, 4.57, 12.28], [-9.76, 6.4, 12.41], [-7.99, 8.2, 13.78], [0.89, 4.15, 13.79], [2.66, 5.95, 15.16], [-7.99, 7.8, 15.31], [-9.76, 7.81, 15.91], [-7.99, 9.67, 16.06], [2.66, 4.97, 16.59], [0.89, 5.29, 17.06], [-7.99, 7.1, 17.51], [-9.76, 7.41, 17.98], [0.89, 2.71, 18.51], [-7.99, 10.83, 18.66], [0.89, 4.58, 19.26], [-9.76, 6.44, 19.41], [-7.99, 8.24, 20.78], [0.89, 4.18, 20.79], [2.68, 5.98, 22.41], [-8.05, 7.9, 22.29], [0.87, 1.55, 22.82], [-8.04, 9.68, 23.1], [2.63, 4.95, 23.7], [0.81, 5.4, 24.25], [-8.11, 7.09, 24.87], [-9.69, 6.64, 25.66], [-9.51, 8.12, 27.18], [-8.19, 10.44, 25.76], [1.02, 5.44, 26.22], [-6.46, 12.04, 27.36], [1.57, 4.73, 28.14], [-0.88, 1.88, 6.79], [-0.89, 5.88, 8.17], [-0.89, 1.48, 8.29], [0.89, 7.76, 8.9], [-0.89, 3.38, 9.03], [-0.89, 4.91, 9.59], [-2.66, 5.21, 10.05], [-0.89, 0.82, 10.53], [0.88, 7.38, 10.98], [-2.66, 2.66, 11.51], [-0.89, 4.53, 11.68], [-2.66, 4.57, 12.28], [0.89, 6.4, 12.41], [-0.89, 1.95, 13.78], [-2.66, 4.15, 13.79], [-0.89, 5.95, 15.16], [-0.89, 1.55, 15.31], [0.89, 7.81, 15.91], [-0.89, 3.43, 16.06], [-0.89, 4.97, 16.59], [-2.66, 5.29, 17.06], [-0.89, 0.85, 17.51], [0.89, 7.41, 17.98], [-2.66, 2.71, 18.51], [-0.89, 4.58, 18.66], [-2.66, 4.58, 19.26], [0.89, 6.44, 19.41], [-0.89, 1.99, 20.78], [-2.66, 4.18, 20.79], [-0.81, 6.05, 22.12], [-0.82, 1.68, 22.29], [-2.58, 1.58, 23.02], [-0.8, 3.47, 23.03], [-0.83, 5.05, 23.42], [-2.47, 5.35, 24.18], [-0.83, 0.54, 25.19], [0.91, 7.47, 24.88], [-2.3, 2.91, 25.39], [-0.56, 4.81, 26.37], [-2.55, 4.51, 25.98], [0.82, 7.06, 27.18], [-2.74, 3.77, 27.73], [-7.28, 9.51, 41.21], [-6.12, 11.74, 40.47], [2.02, 6.59, 39.61], [-7.6, 10.3, 38.7], [-10.11, 6.5, 37.85], [-5.51, 10.18, 36.98], [2.61, 5.13, 36.12], [-7.01, 8.82, 35.24], [-5.97, 11.27, 34.36], [2.16, 6.22, 33.47], [-7.45, 9.92, 32.6], [-10.01, 6.13, 31.72], [-5.29, 9.86, 31.01], [2.58, 4.84, 29.91], [0.18, 5.96, 28.95], [-5.66, 10.89, 28.55], [-3.73, 5.77, 41.21], [-2.57, 7.99, 40.47], [-5.08, 9.09, 39.61], [-4.05, 6.55, 38.7], [-3.01, 9.0, 37.85], [-1.96, 6.43, 36.98], [-4.49, 7.62, 36.12], [-3.46, 5.07, 35.24], [-2.42, 7.52, 34.36], [-4.91, 8.73, 33.56], [-3.88, 6.16, 32.64], [-2.88, 8.59, 31.79], [-1.89, 5.97, 30.79], [-4.39, 7.32, 30.05], [-6.8, 8.57, 29.43], [-2.5, 7.16, 28.25], [-0.18, 2.02, 41.21], [0.98, 4.24, 40.47], [-1.53, 5.35, 39.61], [-0.5, 2.8, 38.7], [0.54, 5.25, 37.85], [-9.06, 8.93, 36.98], [-0.94, 3.88, 36.12], [0.09, 1.32, 35.24], [1.13, 3.78, 34.36], [-1.4, 4.96, 33.48], [-0.38, 2.41, 32.61], [0.64, 4.88, 31.73], [-9.0, 8.62, 30.87], [-0.76, 3.46, 30.03], [-3.71, 4.64, 29.08], [-8.52, 9.53, 27.24], [-7.28, 4.52, 41.21], [-6.12, 6.74, 40.47], [-8.63, 7.84, 39.61], [-7.6, 5.3, 38.7], [-6.56, 7.75, 37.85], [-5.51, 5.18, 36.98], [-8.04, 6.37, 36.12], [-3.46, 10.07, 35.24], [-5.97, 6.27, 34.36], [-8.51, 7.49, 33.49], [-7.46, 4.95, 32.7], [-6.39, 7.4, 31.88], [-5.44, 4.8, 31.08], [-7.83, 6.13, 30.15], [0.43, 1.04, 28.85], [-5.95, 6.29, 28.24], [-0.18, 7.02, 41.21], [-2.57, 2.99, 40.47], [-5.08, 4.1, 39.61], [-0.5, 7.8, 38.7], [-3.01, 4.0, 37.85], [-1.96, 1.43, 36.98], [-0.94, 8.87, 36.12], [0.09, 6.32, 35.24], [-2.42, 2.53, 34.36], [-4.92, 3.71, 33.52], [-0.38, 7.38, 32.59], [-2.9, 3.57, 31.71], [1.7, 7.3, 30.78], [-0.87, 8.41, 30.02], [-3.25, 9.83, 29.11], [-2.26, 2.14, 28.25]], "relaxed_positions_A": [[-4.43, 8.13, 6.79], [-7.99, 5.88, 8.17], [-4.43, 7.73, 8.29], [-6.21, 7.76, 8.9], [-4.44, 9.63, 9.03], [-7.99, 4.91, 9.59], [-6.21, 11.46, 10.05], [-4.44, 7.07, 10.53], [-6.21, 7.38, 10.98], [-6.21, 8.91, 11.51], [-4.44, 10.78, 11.68], [-6.21, 10.82, 12.28], [-6.21, 6.4, 12.41], [-4.44, 8.2, 13.78], [-6.21, 10.4, 13.79], [-7.99, 5.95, 15.16], [-4.44, 7.8, 15.31], [-6.21, 7.81, 15.91], [-4.44, 9.67, 16.06], [-7.99, 4.97, 16.59], [-6.21, 11.54, 17.06], [-4.44, 7.1, 17.51], [-6.21, 7.41, 17.98], [-6.21, 8.96, 18.51], [-4.44, 10.83, 18.66], [-6.21, 10.83, 19.26], [-6.21, 6.44, 19.41], [-4.44, 8.24, 20.78], [-6.21, 10.43, 20.79], [-8.08, 6.0, 22.26], [-4.45, 7.88, 22.3], [-6.28, 7.72, 22.98], [-4.5, 9.64, 23.05], [-8.02, 4.95, 23.56], [-6.18, 11.41, 24.34], [-4.45, 6.96, 24.64], [-6.27, 7.35, 24.87], [-6.01, 8.92, 25.34], [-4.38, 10.36, 27.3], [-6.0, 10.59, 26.08], [-6.28, 6.39, 26.52], [-6.8, 9.46, 27.75], [-0.88, 8.13, 6.79], [-4.44, 5.88, 8.17], [-0.89, 7.73, 8.29], [-2.66, 7.76, 8.9], [-4.44, 3.38, 9.03], [-4.44, 4.91, 9.59], [-6.21, 5.21, 10.05], [-0.89, 7.07, 10.53], [-2.67, 7.38, 10.98], [-2.66, 8.91, 11.51], [-4.44, 4.53, 11.68], [-6.21, 4.57, 12.28], [-2.66, 6.4, 12.41], [-0.89, 8.2, 13.78], [-6.21, 4.15, 13.79], [-4.44, 5.95, 15.16], [-0.89, 7.8, 15.31], [-2.66, 7.81, 15.91], [-4.44, 3.43, 16.06], [-4.44, 4.97, 16.59], [-6.21, 5.29, 17.06], [-0.89, 7.1, 17.51], [-2.66, 7.41, 17.98], [-2.66, 8.96, 18.51], [-4.44, 4.58, 18.66], [-6.21, 4.58, 19.26], [-2.66, 6.44, 19.41], [-0.89, 8.24, 20.78], [-6.21, 4.18, 20.79], [-4.43, 5.99, 22.31], [-0.87, 8.01, 22.32], [-2.65, 7.84, 22.98], [-4.38, 3.48, 23.07], [-4.42, 5.02, 23.7], [-6.32, 5.16, 24.24], [-0.84, 7.39, 24.82], [-2.7, 7.4, 24.91], [-2.82, 8.97, 25.6], [-4.39, 4.54, 25.65], [-6.26, 4.43, 26.08], [-2.66, 6.46, 26.66], [-5.46, 4.48, 27.95], [-7.98, 8.13, 6.79], [2.66, 5.88, 8.17], [-7.98, 7.73, 8.29], [-9.76, 7.76, 8.9], [-7.99, 9.63, 9.03], [2.66, 4.91, 9.59], [0.88, 5.21, 10.05], [-7.99, 7.07, 10.53], [-9.76, 7.38, 10.98], [0.89, 2.66, 11.51], [-7.99, 10.78, 11.68], [0.88, 4.57, 12.28], [-9.76, 6.4, 12.41], [-7.99, 8.2, 13.78], [0.89, 4.15, 13.79], [2.66, 5.95, 15.16], [-7.99, 7.8, 15.31], [-9.76, 7.81, 15.91], [-7.99, 9.67, 16.06], [2.66, 4.97, 16.59], [0.89, 5.29, 17.06], [-7.99, 7.1, 17.51], [-9.76, 7.41, 17.98], [0.89, 2.71, 18.51], [-7.99, 10.83, 18.66], [0.89, 4.58, 19.26], [-9.76, 6.44, 19.41], [-7.99, 8.24, 20.78], [0.89, 4.18, 20.79], [2.71, 6.01, 22.42], [-8.05, 7.91, 22.3], [0.88, 1.62, 22.82], [-8.0, 9.72, 23.09], [2.65, 4.97, 23.72], [0.84, 5.44, 24.26], [-8.13, 7.17, 24.89], [-9.7, 6.7, 25.7], [-9.52, 8.16, 27.13], [-8.2, 10.49, 25.75], [0.99, 5.46, 26.21], [-6.38, 12.05, 27.38], [1.56, 4.74, 28.13], [-0.88, 1.88, 6.79], [-0.89, 5.88, 8.17], [-0.89, 1.48, 8.29], [0.89, 7.76, 8.9], [-0.89, 3.38, 9.03], [-0.89, 4.91, 9.59], [-2.66, 5.21, 10.05], [-0.89, 0.82, 10.53], [0.88, 7.38, 10.98], [-2.66, 2.66, 11.51], [-0.89, 4.53, 11.68], [-2.66, 4.57, 12.28], [0.89, 6.4, 12.41], [-0.89, 1.95, 13.78], [-2.66, 4.15, 13.79], [-0.89, 5.95, 15.16], [-0.89, 1.55, 15.31], [0.89, 7.81, 15.91], [-0.89, 3.43, 16.06], [-0.89, 4.97, 16.59], [-2.66, 5.29, 17.06], [-0.89, 0.85, 17.51], [0.89, 7.41, 17.98], [-2.66, 2.71, 18.51], [-0.89, 4.58, 18.66], [-2.66, 4.58, 19.26], [0.89, 6.44, 19.41], [-0.89, 1.99, 20.78], [-2.66, 4.18, 20.79], [-0.81, 6.06, 22.17], [-0.82, 1.69, 22.3], [-2.58, 1.58, 23.0], [-0.82, 3.5, 23.02], [-0.83, 5.07, 23.48], [-2.49, 5.36, 24.21], [-0.82, 0.58, 25.16], [0.92, 7.51, 24.87], [-2.3, 2.93, 25.38], [-0.59, 4.8, 26.31], [-2.55, 4.52, 26.01], [0.83, 7.08, 27.14], [-2.76, 3.76, 27.74], [-7.31, 9.51, 41.29], [-6.15, 11.73, 40.55], [1.98, 6.59, 39.69], [-7.63, 10.29, 38.77], [-10.14, 6.49, 37.92], [-5.55, 10.17, 37.05], [2.57, 5.12, 36.19], [-7.05, 8.81, 35.31], [-6.01, 11.26, 34.44], [2.13, 6.21, 33.53], [-7.48, 9.91, 32.66], [-10.04, 6.09, 31.74], [-5.31, 9.78, 30.99], [2.49, 4.77, 29.9], [0.17, 5.95, 29.02], [-5.67, 10.85, 28.56], [-3.76, 5.76, 41.29], [-2.6, 7.98, 40.55], [-5.11, 9.08, 39.69], [-4.08, 6.54, 38.77], [-3.05, 8.99, 37.92], [-2.0, 6.42, 37.05], [-4.53, 7.62, 36.19], [-3.5, 5.06, 35.31], [-2.46, 7.51, 34.44], [-4.94, 8.72, 33.6], [-3.92, 6.14, 32.67], [-2.89, 8.57, 31.83], [-1.9, 5.9, 30.82], [-4.42, 7.26, 30.06], [-6.88, 8.5, 29.38], [-2.46, 7.1, 28.28], [-0.21, 2.01, 41.29], [0.95, 4.23, 40.55], [-1.56, 5.34, 39.69], [-0.53, 2.79, 38.77], [0.5, 5.24, 37.92], [-9.1, 8.92, 37.05], [-0.98, 3.87, 36.19], [0.05, 1.31, 35.31], [1.09, 3.77, 34.44], [-1.43, 4.95, 33.54], [-0.41, 2.39, 32.66], [0.62, 4.86, 31.79], [-9.01, 8.58, 30.92], [-0.7, 3.46, 30.04], [-3.75, 4.59, 29.11], [-8.52, 9.55, 27.21], [-7.31, 4.51, 41.29], [-6.15, 6.73, 40.55], [-8.66, 7.84, 39.69], [-7.63, 5.29, 38.77], [-6.59, 7.74, 37.92], [-5.55, 5.17, 37.05], [-8.07, 6.37, 36.19], [-3.5, 10.06, 35.31], [-6.01, 6.26, 34.44], [-8.55, 7.46, 33.56], [-7.52, 4.93, 32.74], [-6.44, 7.39, 31.91], [-5.49, 4.78, 31.08], [-7.84, 6.06, 30.19], [0.51, 1.05, 28.82], [-5.92, 6.23, 28.23], [-0.21, 7.01, 41.29], [-2.6, 2.99, 40.55], [-5.11, 4.09, 39.69], [-0.53, 7.79, 38.77], [-3.05, 3.99, 37.92], [-2.0, 1.43, 37.05], [-0.98, 8.86, 36.19], [0.05, 6.31, 35.31], [-2.46, 2.52, 34.44], [-4.95, 3.7, 33.58], [-0.4, 7.37, 32.63], [-2.9, 3.54, 31.75], [1.72, 7.28, 30.79], [-0.85, 8.37, 30.08], [-3.22, 9.82, 29.07], [-2.3, 2.13, 28.27]], "largest_force_eV_per_A": 0.048}, "notes_on_the_results": {"known_limit": "The crystals have begun to react or mix, which the values include, where atoms have lost at least half of their shortest bonds to their own crystal and are bonded to the other: 3 O of V₂O₅ (from V to Al). Against measurements of liquid metals on crystals with a gap, this method's works of separation did worse than predicting no change. They are those of ideal, clean faces, and can be many times the measured ones, above all on diamond, SiC and nitrides. Where a line on other endings gives only their values, their warnings weren't printed. Such an ending may have a field, charge in its bands, next to no gap or rearranged atoms, as about half of those in a test of junctions did.", "warnings": ["The Fermi level has reached r²SCAN's own conduction band, whose carriers hold it back, so the barriers are less sure. The edges are read just behind the relaxed atoms.", "The interface has rearranged, moving an atom of O in V₂O₅ by 1.8 Å and an atom of Al in TiAl₃ by 1.4 Å. The work includes that, and another search could end elsewhere."]}, "run_times": ["structure search with the learned potential PET-MAD and D3 (248 atoms): 865 s on 16 vCPUs (AMD EPYC).", "r²SCAN+rVV10 potentials and edges of a bulk crystal in our DFT code (14 atoms): 6 s on 16 vCPUs (AMD EPYC).", "HSE06 band edges of a bulk crystal in our DFT code (14 atoms): 11 s on 16 vCPUs (AMD EPYC).", "r²SCAN+rVV10 relaxation of a slab in our DFT code, 5 runs (80 to 248 atoms): 44 to 1,711 s each on 16 vCPUs (AMD EPYC).", "r²SCAN+rVV10 single point of a slab in our DFT code, 3 runs (168 to 248 atoms): 259 to 632 s each on 60 vCPUs (AMD EPYC).", "r²SCAN+rVV10 single point of a slab in our DFT code, 2 runs (80 atoms): 37 to 88 s each on 16 vCPUs (AMD EPYC)."]}